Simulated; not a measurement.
{"material": "Cmcm YSi(010) on P-3m1 MgCl₂(0001)", "family": "metals on semiconductors and insulators", "design": {"substrate": "MgCl2", "film": "YSi", "fit": 1}, "method": "One abrupt interface between two stoichiometric slabs in vacuum, at 0 K, with the film strained to the substrate. Indices are on the axes of each space group's standard setting. Each crystal was relaxed beforehand in r²SCAN+rVV10 in VASP. The learned potential PET-MAD ranked its faces and endings, and with D3 chose the arrangement, and but for magnetic metals and some other magnets set the film's thinning and inner displacements and each slab's far face, which DFT holds as they are. r²SCAN+rVV10 in our DFT code (PAW, 480 eV, dipole correction) relaxed up to 6 Å on each side of the interface, and the same atoms of each slab alone, for up to three pairs of endings. The values are those of the pair with the highest work of separation less the cost of its two cuts, which is the potential's less what the bare slabs gain in DFT. Band edges are those of the unstrained bulk crystals in HSE06, plus any spin–orbit shift from r²SCAN in VASP, lined up by the atoms' potentials in each slab's middle, and followed to the interface along any field there.", "check_against_measurements": {"summary": "The barriers were compared with published measurements on 249 pairs, whatever face was measured and with a pair's two barriers related by its measured gap, and were 0.45 eV off for electrons and 0.53 for holes (root mean square), with the largest misses on wide gaps. Their differences between two substrates under one metal beat predicting none, though for electrons only narrowly without the gaps of over 5 eV, but those between two metals on one substrate didn't: they were 0.44 eV off against 0.38, though 70% of those measured at 0.2 eV or more had the right sign. The works were compared with those of 62 pairs, mostly from liquid drops on ceramics or glass and then raised by 28% (the median by which the solid metals' calculated surface energies exceed their liquids' measured surface tensions), and were 0.76 J/m² too high on average, most of all on nitrides, SiC and diamond, and their differences were worse than predicting none (1.04 against 0.54 J/m²). The dipole is unchecked. Where two metals' barriers were calculated to differ by 0.65 eV or more, the measured difference was typically a third of that, so a ranking of metals is the calculation's, and may not hold in real contacts. The 25 electron barriers that were calculated at 0.6 eV or less, with 1.5 eV or more for holes, were 0.5 eV too low on average. About a fifth of the library was added after this comparison: most of its magnets, ordered alloys and semimetals, every crystal of over 24 atoms, and those with Pr, Nd or a noble gas. Eleven electron barriers with those metals, seven of them Cr's, were then 0.77 eV off, or 0.43 without Cr on BN, which was 2.2 eV too low. Three more were stopped unfinished.", "properties": {"electron barrier": {"bar": "missed, with an error in a change of substrate of 0.63 eV, against a bar of 0.40 and 1.31 for predicting no change", "least_change_taken_as_resolved": "0.65 eV"}, "hole barrier": {"bar": "missed, with an error in a change of substrate of 0.80 eV, against a bar of 0.40 and 1.71 for predicting no change", "least_change_taken_as_resolved": "0.8 eV"}}, "failed": {"a barrier's change between two metals on one substrate": "an error of 0.44 eV, against a bar of 0.40 and 0.38 for predicting no change", "work of separation": "an error in a change of 1.04 J/m², against a bar of 0.45 and 0.54 for predicting no change"}}, "known_limit": "Against measurements of liquid metals on crystals with a gap, this method's works of separation did worse than predicting no change. They are those of ideal, clean faces, and can be many times the measured ones, above all on diamond, SiC and nitrides.", "warnings": ["Nothing tests how far the two crystals would react in time, or whether this interface could be grown. Other faces, endings or oxygen contents can give very different values."], "caution": "Some of these results are doubtful; see the notes after them.", "substrate": {"formula": "MgCl2", "space_group": "P-3m1", "lattice_lengths_A": [3.615, 3.615, 5.845], "face": "(0001)", "cells_in_the_ending": 1, "outer_planes_before_relaxing": "Cl, Mg at 1.4 Å, Cl at 2.7 Å", "on_the_relaxed_bare_face": "each element's outermost atom lies at a depth of 0.0 Å for Cl and 1.4 Å for Mg", "hse06_gap_eV": 7.0, "r2scan_rvv10_gap_without_spin_orbit_coupling_eV": 6.38, "spin_orbit_coupling_included": false, "bare_ionisation_energy_eV": 8.92, "bare_electron_affinity_eV": 1.92}, "film": {"formula": "YSi", "space_group": "Cmcm", "lattice_lengths_A": [4.276, 10.526, 3.837], "face": "(010)", "cells_in_the_ending": 1, "outer_planes_before_relaxing": "Y, Si at 0.7 Å, Si at 2.3 Å, Y at 3.0 Å", "on_the_relaxed_bare_face": "each element's outermost atom lies at a depth of 0.0 Å for Y and 0.6 Å for Si", "note": "The lattice lengths are the unstrained crystal's, and the bare levels the strained film's.", "bare_work_function_eV": 2.48}, "fit": "8 cells of YSi(010) on 12 of MgCl₂(0001), with [20-1] along [5-4-10], in 135.8 Å² and 240 atoms; the film is strained by +3.3% and +0.2% in the plane and −0.3% along its normal", "values": {"electron_barrier_eV": -0.03, "hole_barrier_eV": 7.03, "work_of_separation_J_per_m2": 0.24, "shortest_distance_across_A": 3.11, "interface_dipole_eV": 0.59}, "standard_errors": {"electron_barrier_eV": 0.2, "hole_barrier_eV": 0.2, "interface_dipole_eV": 0.2}, "definitions": {"electron_barrier_eV": "The substrate's conduction edge less the Fermi level.", "hole_barrier_eV": "The Fermi level less the substrate's valence edge.", "work_of_separation_J_per_m2": "The energy to part the interface into two relaxed slabs, with the film still strained.", "shortest_distance_across_A": "The shortest distance between an atom of the substrate and one of the film.", "interface_dipole_eV": "How far joining raises the film's levels against the substrate's, from where a common vacuum level puts them.", "standard_errors": "Rough allowances for tied endings, a field in a slab, charge in r²SCAN's bands or a semimetal's gap on the k-mesh. They aren't statistical, and leave out the method's own error."}, "search": ["the learned potential PET-MAD, with D3's dispersion, relaxed 32 placings, and has a work of separation of 0.61 J/m² for this one", "MgCl₂ ends, before relaxing and in one cell of its face, in Cl, Mg at 1.4 Å, Cl at 2.7 Å", "YSi ends, before relaxing and in one cell of its face, in Y, Si at 0.7 Å, Si at 2.3 Å, Y at 3.0 Å"], "other_endings": [], "bonding": "shortest distance across 3.11 Å (Y–Cl, the film's atom first); contacts within 1.17 times their covalent radii and 0.7 Å of both atoms' shortest: Y–Cl 4.4 per nm² at 3.11–3.34 Å", "structure": {"cell_A": [[-1.807, 9.391, 0.0], [-14.459, 0.0, 0.0], [0.0, 0.0, 50.4]], "symbols": "Cl Mg Cl Cl Mg Cl Cl Mg Cl Cl Mg Cl Cl Mg Cl Cl Mg Cl Cl Mg Cl Cl Mg Cl Cl Mg Cl Cl Mg Cl Cl Mg Cl Cl Mg Cl Cl Mg Cl Cl Mg Cl Cl Mg Cl Cl Mg Cl Cl Mg Cl Cl Mg Cl Cl Mg Cl Cl Mg Cl Cl Mg Cl Cl Mg Cl Cl Mg Cl Cl Mg Cl Cl Mg Cl Cl Mg Cl Cl Mg Cl Cl Mg Cl Cl Mg Cl Cl Mg Cl Cl Mg Cl Cl Mg Cl Cl Mg Cl Cl Mg Cl Cl Mg Cl Cl Mg Cl Cl Mg Cl Cl Mg Cl Cl Mg Cl Cl Mg Cl Cl Mg Cl Cl Mg Cl Cl Mg Cl Cl Mg Cl Cl Mg Cl Cl Mg Cl Cl Mg Cl Cl Mg Cl Y Si Si Y Y Si Si Y Y Si Si Y Y Si Si Y Y Si Si Y Y Si Si Y Y Si Si Y Y Si Si Y Y Si Si Y Y Si Si Y Y Si Si Y Y Si Si Y Y Si Si Y Y Si Si Y Y Si Si Y Y Si Si Y Y Si Si Y Y Si Si Y Y Si Si Y Y Si Si Y Y Si Si Y Y Si Si Y Y Si Si Y Y Si Si Y", "substrate_atoms": 144, "positions_from_the_learned_potential_A": [[-9.04, 1.04, 7.05], [-12.66, 9.39, 8.43], [-10.85, 2.08, 9.79], [-9.04, 1.04, 12.88], [-10.84, -0.0, 14.25], [-10.84, 2.09, 15.62], [-9.04, 1.04, 18.73], [-10.84, -0.0, 20.1], [-10.84, 2.09, 21.46], [-9.03, 1.05, 24.36], [-10.8, 0.02, 25.71], [-10.75, 2.08, 27.18], [-10.85, 4.17, 7.05], [-12.66, 3.13, 8.43], [-12.66, 5.21, 9.79], [-10.84, 4.17, 12.88], [-12.65, 3.13, 14.25], [-12.65, 5.22, 15.62], [-10.84, 4.17, 18.73], [-12.65, 3.13, 20.1], [-12.65, 5.22, 21.46], [-10.89, 4.17, 24.4], [-12.61, 3.16, 25.82], [-12.56, 5.27, 27.25], [-12.66, 7.3, 7.05], [-14.47, 6.26, 8.43], [-14.46, 8.34, 9.79], [-12.65, 7.3, 12.88], [-14.46, 6.26, 14.25], [-14.46, 8.35, 15.62], [-12.65, 7.3, 18.73], [-14.46, 6.26, 20.1], [-14.46, 8.35, 21.46], [-12.7, 7.31, 24.44], [-14.44, 6.29, 25.85], [-14.4, 8.44, 27.29], [-5.43, 1.04, 7.05], [-9.04, 9.39, 8.43], [-7.23, 2.08, 9.79], [-5.42, 1.04, 12.88], [-7.23, -0.0, 14.25], [-7.23, 2.09, 15.62], [-5.42, 1.04, 18.73], [-7.23, -0.0, 20.1], [-7.23, 2.09, 21.46], [-5.38, 1.03, 24.51], [-9.07, 9.39, 25.69], [-7.31, 2.09, 27.17], [-7.23, 4.17, 7.05], [-9.04, 3.13, 8.43], [-9.04, 5.21, 9.79], [-7.23, 4.17, 12.88], [-9.04, 3.13, 14.25], [-9.04, 5.22, 15.62], [-7.23, 4.17, 18.73], [-9.04, 3.13, 20.1], [-9.04, 5.22, 21.46], [-7.17, 4.17, 24.43], [-9.04, 3.15, 25.64], [-9.08, 5.21, 27.07], [-9.04, 7.3, 7.05], [-10.85, 6.26, 8.43], [-10.85, 8.34, 9.79], [-9.04, 7.3, 12.88], [-10.84, 6.26, 14.25], [-10.84, 8.35, 15.62], [-9.04, 7.3, 18.73], [-10.84, 6.26, 20.1], [-10.84, 8.35, 21.46], [-8.98, 7.32, 24.37], [-10.81, 6.28, 25.62], [-10.81, 8.32, 27.08], [-1.81, 1.04, 7.05], [-5.43, 9.39, 8.43], [-3.62, 2.08, 9.79], [-1.81, 1.04, 12.88], [-3.61, -0.0, 14.25], [-3.61, 2.09, 15.62], [-1.81, 1.04, 18.73], [-3.61, -0.0, 20.1], [-3.61, 2.09, 21.46], [-1.78, 1.05, 24.57], [-5.41, 9.36, 25.83], [-3.59, 2.02, 27.29], [-3.62, 4.17, 7.05], [-5.43, 3.13, 8.43], [-5.43, 5.21, 9.79], [-3.61, 4.17, 12.88], [-5.42, 3.13, 14.25], [-5.42, 5.22, 15.62], [-3.61, 4.17, 18.73], [-5.42, 3.13, 20.1], [-5.42, 5.22, 21.46], [-3.6, 4.15, 24.56], [-5.45, 3.1, 25.81], [-5.45, 5.16, 27.27], [-5.43, 7.3, 7.05], [-7.24, 6.26, 8.43], [-7.23, 8.34, 9.79], [-5.42, 7.3, 12.88], [-7.23, 6.26, 14.25], [-7.23, 8.35, 15.62], [-5.42, 7.3, 18.73], [-7.23, 6.26, 20.1], [-7.23, 8.35, 21.46], [-5.4, 7.29, 24.54], [-7.27, 6.24, 25.75], [-7.3, 8.33, 27.24], [-12.66, 1.04, 7.05], [-1.81, 9.39, 8.43], [-14.46, 2.08, 9.79], [-12.65, 1.04, 12.88], [0.0, 0.0, 14.25], [-14.46, 2.09, 15.62], [-12.65, 1.04, 18.73], [0.0, 0.0, 20.1], [-14.46, 2.09, 21.46], [-12.68, 1.07, 24.53], [-14.44, 0.03, 25.87], [-14.43, 2.2, 27.31], [-14.46, 4.17, 7.05], [-1.81, 3.13, 8.43], [-1.81, 5.21, 9.79], [-14.46, 4.17, 12.88], [-1.81, 3.13, 14.25], [-1.81, 5.22, 15.62], [-14.46, 4.17, 18.73], [-1.81, 3.13, 20.1], [-1.81, 5.22, 21.46], [-14.44, 4.21, 24.55], [-1.78, 3.15, 25.84], [-1.78, 5.27, 27.29], [-1.81, 7.3, 7.05], [-3.62, 6.26, 8.43], [-3.62, 8.34, 9.79], [-1.81, 7.3, 12.88], [-3.61, 6.26, 14.25], [-3.61, 8.35, 15.62], [-1.81, 7.3, 18.73], [-3.61, 6.26, 20.1], [-3.61, 8.35, 21.46], [-1.78, 7.34, 24.55], [-3.58, 6.25, 25.81], [-3.57, 8.3, 27.3], [-13.01, 4.68, 43.35], [-12.67, 7.62, 42.77], [-14.25, 6.44, 41.21], [-13.91, 9.38, 40.51], [-14.25, 6.44, 38.21], [-11.42, 5.86, 37.54], [-15.49, 8.2, 35.95], [-12.67, 7.62, 35.28], [-13.01, 4.68, 32.98], [-12.67, 7.62, 32.27], [-14.26, 6.43, 30.76], [-13.92, 9.35, 30.08], [-15.5, 8.2, 43.35], [-13.35, 1.75, 42.77], [-0.47, 0.58, 41.21], [-14.59, 3.51, 40.51], [-0.47, 0.57, 38.21], [-13.91, 9.38, 37.54], [-1.71, 2.34, 35.95], [-13.35, 1.75, 35.28], [-15.5, 8.2, 32.98], [-13.35, 1.74, 32.28], [-0.48, 0.56, 30.75], [-14.59, 3.48, 30.07], [-1.72, 2.33, 43.35], [-1.38, 5.27, 42.77], [-2.96, 4.1, 41.21], [-2.62, 7.03, 40.51], [-2.95, 4.09, 38.21], [-14.59, 3.51, 37.54], [-4.2, 5.86, 35.95], [-1.37, 5.27, 35.28], [-1.71, 2.34, 32.99], [-1.37, 5.27, 32.28], [-2.96, 4.1, 30.75], [-2.63, 7.04, 30.06], [-4.2, 5.85, 43.35], [-3.86, 8.79, 42.77], [-5.44, 7.62, 41.21], [-3.3, 1.16, 40.51], [-5.44, 7.62, 38.21], [-2.61, 7.03, 37.54], [-6.68, 9.38, 35.95], [-3.86, 8.79, 35.28], [-4.19, 5.87, 32.99], [-3.86, 8.8, 32.28], [-5.44, 7.63, 30.77], [-3.31, 1.19, 30.09], [-6.69, 9.38, 43.35], [-4.54, 2.92, 42.77], [-6.12, 1.75, 41.21], [-5.78, 4.68, 40.51], [-6.12, 1.75, 38.21], [-3.29, 1.16, 37.54], [-7.36, 3.51, 35.95], [-4.54, 2.92, 35.28], [-6.68, 9.39, 32.99], [-4.54, 2.93, 32.29], [-6.11, 1.75, 30.75], [-5.78, 4.71, 30.1], [-7.37, 3.51, 43.35], [-7.03, 6.44, 42.77], [-8.61, 5.27, 41.21], [-8.27, 8.2, 40.51], [-8.6, 5.27, 38.21], [-5.78, 4.68, 37.54], [-9.84, 7.03, 35.95], [-7.02, 6.44, 35.28], [-7.37, 3.51, 32.98], [-7.02, 6.45, 32.29], [-8.6, 5.27, 30.73], [-8.25, 8.2, 30.08], [-9.85, 7.03, 43.35], [-7.7, 0.57, 42.77], [-11.09, 8.79, 41.21], [-8.94, 2.33, 40.51], [-11.09, 8.79, 38.21], [-8.26, 8.2, 37.54], [-10.52, 1.16, 35.95], [-7.7, 0.57, 35.28], [-9.85, 7.03, 32.97], [-7.7, 0.58, 32.27], [-11.09, 8.8, 30.73], [-8.94, 2.33, 30.04], [-10.53, 1.16, 43.35], [-10.19, 4.09, 42.77], [-11.77, 2.92, 41.21], [-11.43, 5.85, 40.51], [-11.76, 2.92, 38.21], [-8.94, 2.33, 37.54], [-13.01, 4.68, 35.95], [-10.18, 4.1, 35.28], [-10.52, 1.16, 32.97], [-10.19, 4.1, 32.26], [-11.78, 2.92, 30.74], [-11.45, 5.84, 30.06]], "relaxed_positions_A": [[-9.04, 1.04, 7.05], [-12.66, 9.39, 8.43], [-10.85, 2.08, 9.79], [-9.04, 1.04, 12.88], [-10.84, 0.0, 14.25], [-10.84, 2.09, 15.62], [-9.04, 1.04, 18.73], [-10.84, 0.0, 20.1], [-10.84, 2.09, 21.46], [-9.02, 1.05, 24.32], [-10.81, 0.03, 25.73], [-10.77, 2.1, 27.11], [-10.85, 4.17, 7.05], [-12.66, 3.13, 8.43], [-12.66, 5.21, 9.79], [-10.84, 4.17, 12.88], [-12.65, 3.13, 14.25], [-12.65, 5.22, 15.62], [-10.84, 4.17, 18.73], [-12.65, 3.13, 20.1], [-12.65, 5.22, 21.46], [-10.88, 4.17, 24.35], [-12.62, 3.17, 25.83], [-12.56, 5.27, 27.19], [-12.66, 7.3, 7.05], [-14.47, 6.26, 8.43], [-14.46, 8.34, 9.79], [-12.65, 7.3, 12.88], [-14.46, 6.26, 14.25], [-14.46, 8.35, 15.62], [-12.65, 7.3, 18.73], [-14.46, 6.26, 20.1], [-14.46, 8.35, 21.46], [-12.7, 7.32, 24.4], [-14.44, 6.3, 25.88], [-14.39, 8.44, 27.24], [-5.43, 1.04, 7.05], [-9.04, 9.39, 8.43], [-7.23, 2.08, 9.79], [-5.42, 1.04, 12.88], [-7.23, 0.0, 14.25], [-7.23, 2.09, 15.62], [-5.42, 1.04, 18.73], [-7.23, 0.0, 20.1], [-7.23, 2.09, 21.46], [-5.37, 1.04, 24.47], [-9.05, 9.39, 25.72], [-7.3, 2.08, 27.11], [-7.23, 4.17, 7.05], [-9.04, 3.13, 8.43], [-9.04, 5.21, 9.79], [-7.23, 4.17, 12.88], [-9.04, 3.13, 14.25], [-9.04, 5.22, 15.62], [-7.23, 4.17, 18.73], [-9.04, 3.13, 20.1], [-9.04, 5.22, 21.46], [-7.16, 4.18, 24.4], [-9.03, 3.14, 25.66], [-9.07, 5.21, 27.04], [-9.04, 7.3, 7.05], [-10.85, 6.26, 8.43], [-10.85, 8.34, 9.79], [-9.04, 7.3, 12.88], [-10.84, 6.26, 14.25], [-10.84, 8.35, 15.62], [-9.04, 7.3, 18.73], [-10.84, 6.26, 20.1], [-10.84, 8.35, 21.46], [-8.98, 7.32, 24.34], [-10.82, 6.28, 25.66], [-10.82, 8.34, 27.04], [-1.81, 1.04, 7.05], [-5.43, 9.39, 8.43], [-3.62, 2.08, 9.79], [-1.81, 1.04, 12.88], [-3.61, 0.0, 14.25], [-3.61, 2.09, 15.62], [-1.81, 1.04, 18.73], [-3.61, 0.0, 20.1], [-3.61, 2.09, 21.46], [-1.79, 1.06, 24.54], [-5.41, 9.37, 25.88], [-3.61, 2.05, 27.27], [-3.62, 4.17, 7.05], [-5.43, 3.13, 8.43], [-5.43, 5.21, 9.79], [-3.61, 4.17, 12.88], [-5.42, 3.13, 14.25], [-5.42, 5.22, 15.62], [-3.61, 4.17, 18.73], [-5.42, 3.13, 20.1], [-5.42, 5.22, 21.46], [-3.6, 4.17, 24.53], [-5.43, 3.11, 25.86], [-5.45, 5.19, 27.24], [-5.43, 7.3, 7.05], [-7.24, 6.26, 8.43], [-7.23, 8.34, 9.79], [-5.42, 7.3, 12.88], [-7.23, 6.26, 14.25], [-7.23, 8.35, 15.62], [-5.42, 7.3, 18.73], [-7.23, 6.26, 20.1], [-7.23, 8.35, 21.46], [-5.4, 7.3, 24.51], [-7.25, 6.25, 25.79], [-7.3, 8.33, 27.2], [-12.66, 1.04, 7.05], [-1.81, 9.39, 8.43], [-14.46, 2.08, 9.79], [-12.65, 1.04, 12.88], [0.0, 0.0, 14.25], [-14.46, 2.09, 15.62], [-12.65, 1.04, 18.73], [0.0, 0.0, 20.1], [-14.46, 2.09, 21.46], [-12.69, 1.07, 24.47], [-14.44, 0.03, 25.91], [-14.42, 2.18, 27.26], [-14.46, 4.17, 7.05], [-1.81, 3.13, 8.43], [-1.81, 5.21, 9.79], [-14.46, 4.17, 12.88], [-1.81, 3.13, 14.25], [-1.81, 5.22, 15.62], [-14.46, 4.17, 18.73], [-1.81, 3.13, 20.1], [-1.81, 5.22, 21.46], [-14.46, 4.21, 24.5], [-1.79, 3.16, 25.89], [-1.78, 5.27, 27.25], [-1.81, 7.3, 7.05], [-3.62, 6.26, 8.43], [-3.62, 8.34, 9.79], [-1.81, 7.3, 12.88], [-3.61, 6.26, 14.25], [-3.61, 8.35, 15.62], [-1.81, 7.3, 18.73], [-3.61, 6.26, 20.1], [-3.61, 8.35, 21.46], [-1.78, 7.34, 24.52], [-3.59, 6.27, 25.86], [-3.58, 8.33, 27.26], [-13.02, 4.67, 43.51], [-12.68, 7.61, 42.94], [-14.26, 6.44, 41.37], [-13.92, 9.37, 40.67], [-14.26, 6.43, 38.37], [-11.43, 5.85, 37.7], [-15.5, 8.2, 36.11], [-12.68, 7.61, 35.44], [-13.01, 4.67, 33.12], [-12.68, 7.6, 32.46], [-14.27, 6.42, 30.84], [-13.93, 9.34, 30.29], [-15.51, 8.19, 43.51], [-13.36, 1.74, 42.94], [-0.48, 0.57, 41.37], [-14.6, 3.5, 40.67], [-0.47, 0.56, 38.37], [-13.92, 9.37, 37.7], [-1.72, 2.33, 36.11], [-13.35, 1.74, 35.44], [-15.5, 8.19, 33.13], [-13.35, 1.73, 32.46], [-0.48, 0.55, 30.84], [-14.6, 3.47, 30.29], [-1.72, 2.32, 43.51], [-1.38, 5.26, 42.94], [-2.96, 4.09, 41.37], [-2.62, 7.02, 40.67], [-2.96, 4.09, 38.37], [-14.59, 3.5, 37.7], [-4.2, 5.85, 36.11], [-1.38, 5.26, 35.44], [-1.72, 2.33, 33.13], [-1.38, 5.26, 32.46], [-2.96, 4.09, 30.85], [-2.63, 7.02, 30.29], [-4.21, 5.84, 43.51], [-3.87, 8.78, 42.94], [-5.45, 7.61, 41.37], [-3.3, 1.15, 40.67], [-5.44, 7.61, 38.37], [-2.62, 7.02, 37.7], [-6.69, 9.37, 36.11], [-3.86, 8.78, 35.44], [-4.2, 5.86, 33.13], [-3.86, 8.79, 32.46], [-5.44, 7.62, 30.84], [-3.3, 1.18, 30.29], [-6.69, 9.37, 43.51], [-4.55, 2.91, 42.94], [-6.13, 1.74, 41.37], [-5.79, 4.67, 40.67], [-6.12, 1.74, 38.37], [-3.3, 1.15, 37.7], [-7.37, 3.5, 36.11], [-4.54, 2.91, 35.44], [-6.69, 9.38, 33.13], [-4.54, 2.92, 32.46], [-6.12, 1.75, 30.83], [-5.78, 4.7, 30.29], [-7.37, 3.5, 43.51], [-7.03, 6.43, 42.94], [-8.61, 5.26, 41.37], [-8.27, 8.19, 40.67], [-8.61, 5.26, 38.37], [-5.78, 4.67, 37.7], [-9.85, 7.02, 36.11], [-7.03, 6.44, 35.44], [-7.37, 3.5, 33.12], [-7.02, 6.44, 32.46], [-8.6, 5.27, 30.82], [-8.25, 8.2, 30.28], [-9.86, 7.02, 43.51], [-7.71, 0.56, 42.94], [-11.1, 8.78, 41.37], [-8.95, 2.32, 40.67], [-11.09, 8.78, 38.37], [-8.27, 8.2, 37.7], [-10.53, 1.15, 36.11], [-7.71, 0.57, 35.44], [-9.85, 7.02, 33.12], [-7.7, 0.57, 32.46], [-11.1, 8.78, 30.82], [-8.94, 2.33, 30.28], [-10.54, 1.15, 43.51], [-10.2, 4.09, 42.94], [-11.78, 2.91, 41.37], [-11.44, 5.85, 40.67], [-11.77, 2.91, 38.37], [-8.95, 2.33, 37.7], [-13.01, 4.67, 36.11], [-10.19, 4.09, 35.44], [-10.52, 1.15, 33.12], [-10.19, 4.09, 32.46], [-11.78, 2.9, 30.83], [-11.45, 5.84, 30.29]], "largest_force_eV_per_A": 0.023}, "notes_on_the_results": {"warnings": ["The Fermi level has reached r²SCAN's own conduction band, whose carriers hold it back, so the barriers are less sure. The edges are read just behind the relaxed atoms.", "A negative barrier's size isn't reliable, since the edges were corrected after the charge had settled, and the k-mesh misses the band's extremum. It means that there is little or no barrier, and that the other is about the gap."]}, "run_times": ["structure search with the learned potential PET-MAD and D3 (240 atoms): 238 s on 16 vCPUs (AMD EPYC).", "r²SCAN+rVV10 potentials and edges of a bulk crystal in our DFT code (3 atoms): 4 s on 16 vCPUs (AMD EPYC).", "HSE06 band edges of a bulk crystal in our DFT code (3 atoms): 5 s on 16 vCPUs (AMD EPYC).", "r²SCAN+rVV10 relaxation of a slab in our DFT code, 2 runs (144 to 240 atoms): 42 to 1,307 s each on 16 vCPUs (AMD EPYC, Intel Xeon).", "r²SCAN+rVV10 single point of a slab in our DFT code, 2 runs (144 to 240 atoms): 146 to 578 s each on 16 vCPUs (Intel Xeon).", "r²SCAN+rVV10 relaxation of a slab in our DFT code (96 atoms): 345 s on 16 vCPUs (Intel Xeon).", "r²SCAN+rVV10 single point of a slab in our DFT code (96 atoms): 512 s on 16 vCPUs (Intel Xeon)."]}